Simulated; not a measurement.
{"series": "Adsorption of N2H4 on hydroxylated (0001) faces of semiconductors", "what_changes": "the compound", "about": "These values are gathered from the members' own records, and the series may have further members that aren't given here. A pair of members is compared in the methods that have both. The methods disagree on it if two put it in opposite orders, each by more than any stated margin, and it's otherwise too close to tell if one is within that margin. Signs are counted likewise. A percentage is null where the mean size is within the margin. Agreement between methods doesn't show that they're right.", "quantities": [{"quantity": "adsorption energy, in eV", "methods_and_checks": ["Plane-wave PAW DFT, with one adsorbate in a periodic slab's cell. A learned potential proposed the poses, r²SCAN+rVV10 relaxed the best, and the other functionals took its lowest structure, which they relaxed again on metals and left as it was elsewhere, so another form may be lower in them. Each value is for the lowest structure found in which the adsorbate stays whole, counted from the clean slab and the free adsorbate, and is negative for binding. A member that reacted in every start, or in effect in its lowest structure, is missing. Reactions weren't searched for and no barrier was calculated, so a member with no remark on a lower product may be only metastable too. Members can also differ in their cell, as each one's coverage shows, and unlike surfaces in their slab's thickness and in how fully they're ended."], "members": [{"member": "4H-SiC(0001), with one OH on each top Si atom", "note": "1.0 per nm²; hydrogen-bonded; its class is unchecked against measurements", "r²SCAN+rVV10": -0.61, "rev-vdW-DF2": -0.57, "RPBE-D3": -0.51, "HSE06-D3": -0.57, "ωB97M-V": -0.51}, {"member": "GaN(0001), with OH on three in four of the top Ga atoms and H₂O on the rest", "note": "1.0 per nm²; hydrogen-bonded; counted from a metastable form of the clean slab; the search also met a lower product of a reaction, at -1.09 eV in r²SCAN+rVV10; its class is unchecked against measurements", "r²SCAN+rVV10": -0.85, "rev-vdW-DF2": -0.82, "RPBE-D3": -0.69, "HSE06-D3": -0.84, "ωB97M-V": -0.68}, {"member": "hydroxylated wurtzite ZnO(0001), with 5.6 bridging OH per nm²", "note": "0.9 per nm²; N bonded to the surface's Zn at 2.13 Å, hydrogen-bonded, with 5 Zn–O bonds of the slab opened; its class is unchecked against measurements", "r²SCAN+rVV10": -1.68, "rev-vdW-DF2": -1.57, "RPBE-D3": -1.78, "HSE06-D3": -1.68, "ωB97M-V": -1.56}], "agreement": {"margin": 0.05, "all methods": {"on_each_member's_sign": {"agree": 3, "disagree": 0}, "on_each_pair's_order": {"agree": 3, "disagree": 0}}, "rev-vdW-DF2 against r²SCAN+rVV10": {"on_each_member's_sign": {"agree": 3, "disagree": 0}, "on_each_pair's_order": {"agree": 3, "disagree": 0}, "mean_difference": 0.06, "mean_absolute_difference_as_percent_of_the_mean_size": 5.7, "mean_absolute_difference_in_changes_between_members_as_percent_of_their_mean_size": 7.5}, "RPBE-D3 against r²SCAN+rVV10": {"on_each_member's_sign": {"agree": 3, "disagree": 0}, "on_each_pair's_order": {"agree": 3, "disagree": 0}, "mean_difference": 0.0533, "mean_absolute_difference_as_percent_of_the_mean_size": 11.5, "mean_absolute_difference_in_changes_between_members_as_percent_of_their_mean_size": 24.3}, "HSE06-D3 against r²SCAN+rVV10": {"on_each_member's_sign": {"agree": 3, "disagree": 0}, "on_each_pair's_order": {"agree": 3, "disagree": 0}, "mean_difference": 0.0167, "mean_absolute_difference_as_percent_of_the_mean_size": 1.6, "mean_absolute_difference_in_changes_between_members_as_percent_of_their_mean_size": 3.7}, "ωB97M-V against r²SCAN+rVV10": {"on_each_member's_sign": {"agree": 3, "disagree": 0}, "on_each_pair's_order": {"agree": 3, "disagree": 0}, "mean_difference": 0.13, "mean_absolute_difference_as_percent_of_the_mean_size": 12.4, "mean_absolute_difference_in_changes_between_members_as_percent_of_their_mean_size": 6.5}}}]}